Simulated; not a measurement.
{"formula": "Ba4LaIr3O12", "space_group": "C2/m", "property": "a calculation that gave no result", "of": {"calculation": "magnetocrystalline anisotropy", "settings": {"functional": "r2SCAN", "self-consistent": false}}, "method": {"name": "magnetocrystalline anisotropy, for the crystal as relaxed in r²SCAN", "program": "dft"}, "notes": ["The remaining notes are on the crystal's structure and ground state.", "The ground state's two gaps alone don't show whether spin–orbit coupling has inverted the bands.", "The magnetic orders were compared without spin–orbit coupling, which is strong on Ir, and can change which is lowest.", "r²SCAN can choose the wrong magnetic order, or give one to a crystal that really has none."], "caution": "The crystal's structure or ground state is in some doubt; see the notes after the results.", "structure": {"cell": {"a": 10.251, "b": 5.995, "c": 10.751, "beta": 111.83}, "sites": [["Ba", "4i", 0.1281, 0, 0.3905], ["Ba", "4i", 0.2732, 0, 0.8428], ["La", "2a", 0, 0, 0], ["Ir", "2d", 0, 0.5, 0.5], ["Ir", "4i", 0.4324, 0, 0.2482], ["O", "4i", 0.2473, 0, 0.1127], ["O", "4i", 0.374, 0, 0.6061], ["O", "8j", 0.0111, 0.2641, 0.8465], ["O", "8j", 0.1129, 0.2637, 0.6328]], "relaxed_in": "r²SCAN", "starting_structure": "a guess, made by putting other elements into another crystal's structure, and relaxing or resizing it with learned potentials"}, "ground_state": {"method": "r²SCAN", "program": "dft", "energy_above_hull_meV_per_atom": 0, "magnetic_order": "antiferromagnetic"}, "notes_on_the_results": {"notes": ["The anisotropy is not settled, since second variation couldn't be solved, and self-consistent runs alone aren't made for an order of so low a symmetry. The finest k-mesh has 63 points, with a smearing of 0.05 eV.", "The remaining notes are on the crystal's structure and ground state.", "Without a U, the gap in r²SCAN of a compound with moments on an open d shell can be several times too narrow."]}, "run_times": {"this_calculation": ["r²SCAN single point with force-theorem magnetic anisotropy, stopped by an error (20 atoms, 63 k-points, spin-polarised): 81 s on 16 vCPUs (AMD EPYC).", "r²SCAN single point (20 atoms, 63 k-points, spin-polarised): 38 s on 16 vCPUs (AMD EPYC).", "pymatgen, Ewald sums of magnetic dipoles: 1 s on 4 vCPUs (Intel Xeon).", "Together these used 32 vCPU-minutes."]}}